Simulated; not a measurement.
{"formula": "ZnMnIn4Se8", "space_group": "P-4", "property": "altermagnetism and spin splitting", "method": {"name": "r²SCAN+rVV10", "program": "dft", "known_error": "Its classing of a given order agreed with a second analysis for all 137 antiferromagnets in our tests, so it is as sure as the calculated order and structure."}, "notes": ["In the calculated order, spins are opposed in half of the Mn–Mn pairs at 5.74 Å and in all at 8.12 Å. The real crystal's pattern can be another.", "The remaining notes are on the crystal's structure and ground state.", "Without a U, the gap in r²SCAN+rVV10 of a compound with moments on an open d shell can be several times too narrow.", "r²SCAN+rVV10 can choose the wrong magnetic order, or give one to a crystal that really has none."], "values": {"is_altermagnet": false, "largest_spin_moment_within_a_sphere_μB": 4.26}, "structure": {"cell": {"a": 5.743, "c": 11.553}, "sites": [["Zn", "1a", 0, 0, 0], ["Mn", "1d", 0.5, 0.5, 0.5], ["In", "1b", 0, 0, 0.5], ["In", "1c", 0.5, 0.5, 0], ["In", "2g", 0, 0.5, 0.2475], ["Se", "4h", 0.2168, 0.2632, 0.8697], ["Se", "4h", 0.2327, 0.7219, 0.6345]], "relaxed_in": "r²SCAN+rVV10", "starting_structure": "a guess, made by putting other elements into a structure that a learned potential had relaxed, and scaling its cell"}, "ground_state": {"method": "r²SCAN+rVV10", "program": "dft", "energy_above_hull_meV_per_atom": 2, "magnetic_order": "antiferromagnetic"}, "notes_on_the_results": {"notes": ["It isn't an altermagnet, since a translation takes one spin's atoms to the other's, which makes the two spins' bands the same at every k-point. None of the orders that were searched is one."]}}